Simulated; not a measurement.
{"formula": "HgIr2S4", "space_group": "Fd-3m", "property": "Bader charges", "method": {"name": "r²SCAN, with Bader's analysis of the density", "program": "our DFT code", "known_error": "In our tests on over 100 crystals, our DFT code's and VASP's mean charges of an element differed by 0.01 e in the median, and by about 0.3 e at most, in perchlorates, where our DFT code's match a calculation with all the electrons."}, "notes": ["A Bader charge is not an oxidation state: in a salt it's usually smaller, and in an alloy it also counts how the atoms share the space.", "Our own script averages the atoms' charges, and gives any maximum of the density on a bond between two like atoms of a non-metal or metalloid to those atoms.", "The values leave out spin–orbit coupling."], "caution": "The crystal's structure or ground state is in some doubt; see the notes after the results.", "values": {"mean_charges_e": {"Hg": 0.54, "Ir": 0.61, "S": -0.44}, "mean_basin_volumes_Å3": {"Hg": 25.3, "Ir": 16.1, "S": 19.2}}, "structure": {"origin_choice": 2, "cell": {"a": 10.242}, "sites": [["Hg", "8a", 0.125, 0.125, 0.125], ["Ir", "16d", 0.5, 0.5, 0.5], ["S", "32e", 0.2691, 0.2691, 0.2691]], "relaxed_in": "r²SCAN", "starting_structure": "a guess, made by putting other elements into a structure that a learned potential had relaxed, and scaling its cell"}, "ground_state": {"method": "r²SCAN", "program": "our DFT code", "energy_above_hull_meV_per_atom": 0, "magnetic_order": "none"}, "notes_on_the_results": {"notes": ["The remaining notes are on the crystal's structure and ground state.", "Without spin–orbit coupling, a narrow gap in r²SCAN of a compound of Sb, Te, Hg or Tl can be too wide as well as too narrow."]}, "run_times": {"this_property": ["Our DFT code, r²SCAN single point with Bader charges (14 atoms, 5×5×5 k-mesh): 28 s on 4 vCPUs (Intel Xeon)."]}}